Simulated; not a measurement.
{"material": "R3m Ga₃PO₇(11-20) on P6₃mc BeO(11-20)", "family": "junctions of semiconductors and insulators", "design": {"substrate": "BeO", "film": "Ga3PO7", "fit": 1}, "method": "One abrupt interface between two stoichiometric slabs in vacuum, at 0 K, with the film strained to the substrate. Indices are on the axes of each space group's standard setting. Each crystal was relaxed beforehand in r²SCAN+rVV10 in VASP. The learned potential PET-MAD ranked its faces and endings, and with D3 chose the arrangement, and but for magnetic metals and some other magnets set the film's thinning and inner displacements and each slab's far face, which DFT holds as they are. r²SCAN+rVV10 in our DFT code (PAW, 480 eV, dipole correction) relaxed up to 6 Å on each side of the interface, and the same atoms of each slab alone, for up to three pairs of endings. The values are those of the pair with the highest work of separation less the cost of its two cuts, which is the potential's less what the bare slabs gain in DFT. Band edges are those of the unstrained bulk crystals in HSE06, plus any spin–orbit shift from r²SCAN in VASP, lined up by the atoms' potentials in each slab's middle, and followed to the interface along any field there.", "check_against_measurements": {"summary": "The valence offsets were compared with published measurements on 103 pairs, whatever face was measured, and the conduction offsets on 40, many of them derived from measured gaps. They were 0.91 and 0.93 eV off (root mean square). Half of the valence offsets were within 0.38 eV, but 19 missed by over 1 eV, and the worst by 3.9 eV. Sorted afterwards, those with a face that is said to be made neutral by a partly filled plane, or with a warning of a field, did no better than predicting no change, and those with a gap of over 6 eV were about 1.2 eV off. The work and the dipole are unchecked. About a fifth of the library was added after this comparison: most of its magnets, ordered alloys and semimetals, every crystal of over 24 atoms, and those with Pr, Nd or a noble gas.", "properties": {"valence offset": {"bar": "missed, with a mean error in a change of 0.92 eV, against a bar of 0.35 and 1.76 for predicting no change", "least_change_taken_as_resolved": "0.95 eV"}, "conduction offset": {"bar": "missed, with a mean error in a change of 0.70 eV, against a bar of 0.35 and 1.42 for predicting no change", "least_change_taken_as_resolved": "0.95 eV"}}}, "warnings": ["Nothing tests how far the two crystals would react in time, or whether this interface could be grown. Other faces, endings or oxygen contents can give very different values."], "caution": "Some of these results are doubtful; see the notes after them.", "substrate": {"formula": "BeO", "space_group": "P6_3mc", "lattice_lengths_A": [2.689, 2.689, 4.366], "face": "(11-20)", "cells_in_the_ending": 1, "outer_planes_before_relaxing": "Be₂O₂, Be₂O₂ at 1.3 Å, Be₂O₂ at 2.7 Å", "on_the_relaxed_bare_face": "each element's outermost atom lies at a depth of 0.0 Å for O and 0.2 Å for Be", "hse06_gap_eV": 9.59, "r2scan_rvv10_gap_without_spin_orbit_coupling_eV": 8.51, "spin_orbit_coupling_included": false, "bare_ionisation_energy_eV": 8.56, "bare_electron_affinity_eV": -1.03}, "film": {"formula": "Ga3PO7", "space_group": "R3m", "lattice_lengths_A": [7.89, 7.89, 6.735], "face": "(11-20)", "cells_in_the_ending": 1, "outer_planes_before_relaxing": "GaO₂, GaPO₃ at 1.5 Å, GaO₂ at 3.0 Å", "on_the_relaxed_bare_face": "each element's outermost atom lies at a depth of 0.0 Å for O, 0.4 Å for Ga and 1.8 Å for P", "note": "The lattice lengths are the unstrained crystal's, and the bare levels the strained film's.", "hse06_gap_eV": 5.47, "r2scan_rvv10_gap_without_spin_orbit_coupling_eV": 4.2, "spin_orbit_coupling_included": true, "bare_ionisation_energy_eV": 8.51, "bare_electron_affinity_eV": 3.04}, "fit": "2 cells of Ga₃PO₇(11-20) on 3 of BeO(11-20), with [1-102] along [1-101], in 61.0 Å² and 254 atoms; the film is strained by +2.2% and −2.8% in the plane and +0.6% along its normal", "values": {"valence_offset_eV": -0.16, "conduction_offset_eV": -4.29, "work_of_separation_J_per_m2": 1.48, "shortest_distance_across_A": 1.62, "interface_dipole_eV": -0.22, "alignment": "staggered (type II), with the lower conduction edge in Ga₃PO₇ and the higher valence edge in BeO"}, "standard_errors": {}, "definitions": {"valence_offset_eV": "The film's valence edge less the substrate's.", "conduction_offset_eV": "The film's conduction edge less the substrate's.", "work_of_separation_J_per_m2": "The energy to part the interface into two relaxed slabs, with the film still strained.", "shortest_distance_across_A": "The shortest distance between an atom of the substrate and one of the film.", "interface_dipole_eV": "How far joining raises the film's levels against the substrate's, from where a common vacuum level puts them."}, "search": ["the learned potential PET-MAD, with D3's dispersion, relaxed 32 placings of 2 pairs of endings, and has a work of separation of 1.50 J/m² for this one", "BeO ends, before relaxing and in one cell of its face, in Be₂O₂, Be₂O₂ at 1.3 Å, Be₂O₂ at 2.7 Å", "Ga₃PO₇ ends, before relaxing and in one cell of its face, in GaO₂, GaPO₃ at 1.5 Å, GaO₂ at 3.0 Å"], "other_endings": ["in the same DFT with Ga₃PO₇ ending in Ga, O₂ at 1.0 Å, GaPO₃ at 2.4 Å, which ranks 0.87 J/m² behind: valence offset −0.06 eV, conduction offset −4.19 eV, dipole +1.05 eV and work of separation 1.23 J/m², with a bare ionisation energy of 9.67 eV for Ga₃PO₇ and O–Be nearest across (its joined cell's furthest atom, of Ga, moved 2.31 Å; less sure, for a rearranged joined cell and a rearranged bare slab)"], "bonding": "shortest distance across 1.62 Å (O–Be, the film's atom first); contacts within 1.17 times their covalent radii and 0.7 Å of both atoms' shortest: O–Be 4.9 per nm² at 1.62–1.66 Å, Ga–O 3.3 per nm² at 1.83 Å", "structure": {"cell_A": [[4.366, 4.657, 0.0], [-8.732, 4.657, 0.0], [0.0, 0.0, 50.4]], "symbols": "Be Be O O Be Be O O Be Be O O Be Be O O Be Be O O Be Be O O Be Be O O Be Be O O Be Be O O Be Be O O Be Be O O Be Be O O Be Be O O Be Be O O Be Be O O Be Be O O Be Be O O Be Be O O Be Be O O Be Be O O Be Be O O Be Be O O Be Be O O Be Be O O Be Be O O Be Be O O Be Be O O Be Be O O Be Be O O Be Be O O Be Be O O Be Be O O Be Be O O Be Be O O Be Be O O Be Be O O Ga O O Ga P O O O O O Ga Ga O O Ga P O O O O O Ga Ga O O Ga P O O O O O Ga Ga O O Ga P O O O O O Ga Ga O O Ga P O O O O O Ga Ga O O Ga P O O O O O Ga Ga O O Ga P O O O O O Ga Ga O O Ga P O O O O O Ga Ga O O Ga P O O O O O Ga Ga O O Ga P O O O O O Ga", "substrate_atoms": 144, "positions_from_the_learned_potential_A": [[-0.11, 5.27, 7.87], [-6.66, 4.05, 7.87], [-1.61, 5.41, 7.69], [-3.79, 8.56, 7.69], [-4.36, 3.09, 8.95], [-2.18, 6.23, 8.95], [-1.65, 7.77, 8.98], [-3.83, 6.21, 8.98], [-0.0, 5.43, 10.36], [-6.55, 3.89, 10.36], [-1.65, 5.44, 10.34], [-3.83, 8.53, 10.34], [-4.37, 3.1, 11.68], [-2.18, 6.21, 11.68], [-1.65, 7.76, 11.68], [-3.83, 6.21, 11.68], [-0.0, 5.43, 13.02], [-6.55, 3.88, 13.02], [-1.65, 5.43, 13.02], [-3.83, 8.54, 13.02], [-4.37, 3.1, 14.37], [-2.18, 6.21, 14.37], [-1.65, 7.76, 14.37], [-3.83, 6.21, 14.37], [-0.0, 5.43, 15.71], [-6.55, 3.88, 15.71], [-1.65, 5.43, 15.71], [-3.83, 8.54, 15.71], [-4.37, 3.1, 17.05], [-2.18, 6.21, 17.05], [-1.65, 7.76, 17.05], [-3.83, 6.21, 17.05], [-0.0, 5.43, 18.39], [-6.55, 3.88, 18.4], [-1.65, 5.43, 18.38], [-3.83, 8.54, 18.41], [-4.37, 3.11, 19.75], [-2.18, 6.21, 19.69], [-1.66, 7.76, 19.73], [-3.83, 6.21, 19.74], [0.01, 5.43, 21.08], [-6.54, 3.89, 21.14], [-1.64, 5.42, 21.05], [-3.84, 8.55, 21.14], [-4.39, 3.0, 22.47], [-2.2, 6.42, 22.09], [-1.59, 7.74, 22.36], [-3.75, 6.25, 22.4], [-4.47, 5.27, 7.87], [2.07, 4.05, 7.87], [-5.98, 5.41, 7.69], [0.57, 3.9, 7.69], [-4.36, 7.75, 8.95], [-6.55, 6.23, 8.95], [2.72, 3.11, 8.98], [0.54, 1.55, 8.98], [-4.37, 5.43, 10.36], [2.18, 3.89, 10.36], [-6.02, 5.44, 10.34], [0.53, 3.88, 10.34], [-4.37, 7.76, 11.68], [-6.55, 6.21, 11.68], [2.72, 3.1, 11.68], [0.53, 1.55, 11.68], [-4.37, 5.43, 13.02], [2.18, 3.88, 13.02], [-6.02, 5.43, 13.02], [0.53, 3.88, 13.02], [-4.37, 7.76, 14.37], [-6.55, 6.21, 14.37], [2.72, 3.1, 14.37], [0.53, 1.55, 14.37], [-4.37, 5.43, 15.71], [2.18, 3.88, 15.71], [-6.02, 5.43, 15.71], [0.53, 3.88, 15.71], [-4.37, 7.76, 17.05], [-6.55, 6.21, 17.05], [2.72, 3.1, 17.05], [0.53, 1.55, 17.05], [-4.37, 5.43, 18.39], [2.18, 3.87, 18.39], [-6.02, 5.43, 18.4], [0.53, 3.88, 18.4], [-4.38, 7.77, 19.76], [-6.54, 6.22, 19.74], [2.72, 3.1, 19.71], [0.54, 1.55, 19.75], [-4.38, 5.4, 21.05], [2.16, 3.85, 21.1], [-6.02, 5.42, 21.12], [0.53, 3.88, 21.08], [-4.49, 7.78, 22.49], [-6.58, 6.27, 22.38], [2.7, 3.02, 22.31], [0.52, 1.56, 22.47], [-0.11, 0.61, 7.87], [-2.29, 4.05, 7.87], [2.76, 5.41, 7.69], [-3.79, 3.9, 7.69], [0.0, 3.09, 8.95], [-2.18, 1.57, 8.95], [-1.65, 3.11, 8.98], [0.54, 6.21, 8.98], [-0.0, 0.77, 10.36], [-2.19, 3.89, 10.36], [2.72, 5.44, 10.34], [-3.83, 3.88, 10.34], [-0.0, 3.1, 11.68], [-2.18, 1.55, 11.68], [-1.65, 3.1, 11.68], [0.53, 6.21, 11.68], [-0.0, 0.78, 13.02], [-2.18, 3.88, 13.02], [2.72, 5.43, 13.02], [-3.83, 3.88, 13.02], [-0.0, 3.1, 14.37], [-2.18, 1.55, 14.37], [-1.65, 3.1, 14.37], [0.53, 6.21, 14.37], [-0.0, 0.78, 15.71], [-2.18, 3.88, 15.71], [2.72, 5.43, 15.71], [-3.83, 3.88, 15.71], [-0.0, 3.1, 17.05], [-2.18, 1.55, 17.05], [-1.65, 3.1, 17.05], [0.53, 6.21, 17.05], [0.0, 0.77, 18.4], [-2.19, 3.88, 18.39], [2.73, 5.42, 18.38], [-3.84, 3.89, 18.39], [-0.01, 3.11, 19.75], [-2.19, 1.55, 19.68], [-1.66, 3.1, 19.71], [0.54, 6.21, 19.7], [-0.01, 0.76, 21.06], [-2.18, 3.88, 21.1], [2.73, 5.41, 21.05], [-3.82, 3.9, 21.08], [-0.05, 3.24, 22.47], [-2.34, 1.75, 22.05], [-1.6, 3.04, 22.33], [0.57, 6.22, 22.3], [2.56, 5.1, 42.3], [-3.15, 3.64, 42.71], [0.75, 4.83, 42.33], [-2.6, 3.12, 41.04], [0.08, 5.07, 40.95], [-1.44, 4.94, 41.07], [-1.27, 1.86, 41.27], [0.46, 6.47, 40.5], [0.46, 3.98, 39.95], [-3.33, 4.14, 39.65], [-0.41, 1.2, 39.65], [1.76, 3.45, 38.71], [-1.21, 6.39, 38.56], [-1.73, 1.88, 38.49], [-0.41, 5.45, 37.18], [-2.06, 2.57, 37.18], [-3.63, 2.62, 37.18], [1.1, 4.37, 37.18], [-1.61, 4.01, 37.18], [-1.71, 1.81, 35.92], [-1.08, 6.36, 35.67], [1.76, 3.49, 35.65], [-0.42, 1.16, 34.74], [-3.26, 4.03, 34.72], [0.47, 4.14, 34.47], [-2.59, 3.12, 33.21], [0.12, 4.9, 33.21], [-1.45, 4.95, 33.21], [-1.09, 2.04, 33.21], [0.57, 6.34, 33.21], [0.47, 4.14, 31.95], [-3.27, 4.03, 31.7], [-0.42, 1.16, 31.68], [1.77, 3.49, 30.77], [-1.08, 6.36, 30.75], [-1.71, 1.81, 30.51], [-0.41, 5.45, 29.24], [-2.06, 2.57, 29.24], [-3.63, 2.62, 29.24], [1.1, 4.37, 29.24], [-1.61, 4.01, 29.24], [-1.8, 1.88, 27.91], [-1.13, 6.26, 27.71], [1.87, 3.49, 27.71], [-0.44, 1.38, 26.82], [-3.6, 3.86, 26.69], [0.61, 3.84, 26.4], [-2.94, 2.78, 25.21], [-0.04, 4.54, 25.19], [-1.57, 4.36, 25.46], [-1.48, 1.64, 25.17], [0.17, 6.04, 25.25], [0.37, 3.85, 23.91], [-3.76, 3.64, 23.83], [-0.34, 0.91, 23.95], [-3.99, 5.1, 42.3], [3.4, 3.64, 42.71], [-5.8, 4.83, 42.33], [-4.78, 7.78, 41.04], [-6.47, 5.07, 40.95], [-7.99, 4.94, 41.07], [-3.45, 6.52, 41.27], [-6.08, 6.47, 40.5], [-6.09, 3.98, 39.95], [3.22, 4.14, 39.65], [-2.59, 5.85, 39.65], [-4.79, 3.45, 38.71], [0.98, 1.73, 38.56], [-3.92, 6.53, 38.49], [-6.96, 5.45, 37.18], [-4.24, 7.23, 37.18], [-5.82, 7.28, 37.18], [-5.45, 4.37, 37.18], [-3.8, 8.67, 37.18], [-3.9, 6.46, 35.92], [1.1, 1.7, 35.67], [-4.78, 3.49, 35.65], [-2.6, 5.81, 34.74], [3.28, 4.03, 34.72], [-6.08, 4.14, 34.47], [-4.78, 7.78, 33.21], [-6.43, 4.9, 33.21], [-8.0, 4.95, 33.21], [-3.27, 6.7, 33.21], [-5.98, 6.34, 33.21], [-6.08, 4.14, 31.95], [3.28, 4.03, 31.7], [-2.6, 5.82, 31.68], [-4.78, 3.49, 30.77], [1.1, 1.7, 30.75], [-3.9, 6.47, 30.51], [-6.96, 5.45, 29.24], [-4.24, 7.23, 29.24], [-5.82, 7.28, 29.24], [-5.45, 4.37, 29.24], [-3.8, 8.67, 29.24], [-3.76, 6.52, 27.98], [0.99, 1.79, 27.92], [-5.05, 3.41, 27.68], [-2.56, 5.44, 26.83], [3.49, 4.22, 26.9], [-6.39, 4.09, 26.3], [-4.33, 7.76, 25.76], [-6.4, 5.42, 25.52], [0.88, 1.19, 25.37], [-3.19, 6.38, 25.33], [-5.68, 6.51, 26.28], [-5.86, 5.42, 24.07], [-4.36, 8.43, 24.01], [-3.94, 5.38, 23.99]], "relaxed_positions_A": [[-0.11, 5.27, 7.87], [-6.66, 4.05, 7.87], [-1.61, 5.41, 7.69], [-3.79, 8.56, 7.69], [-4.36, 3.09, 8.95], [-2.18, 6.23, 8.95], [-1.65, 7.77, 8.98], [-3.83, 6.21, 8.98], [-0.0, 5.43, 10.36], [-6.55, 3.89, 10.36], [-1.65, 5.44, 10.34], [-3.83, 8.53, 10.34], [-4.37, 3.1, 11.68], [-2.18, 6.21, 11.68], [-1.65, 7.76, 11.68], [-3.83, 6.21, 11.68], [-0.0, 5.43, 13.02], [-6.55, 3.88, 13.02], [-1.65, 5.43, 13.02], [-3.83, 8.54, 13.02], [-4.37, 3.1, 14.37], [-2.18, 6.21, 14.37], [-1.65, 7.76, 14.37], [-3.83, 6.21, 14.37], [-0.0, 5.43, 15.71], [-6.55, 3.88, 15.71], [-1.65, 5.43, 15.71], [-3.83, 8.54, 15.71], [-4.37, 3.1, 17.05], [-2.18, 6.21, 17.05], [-1.65, 7.76, 17.05], [-3.83, 6.21, 17.05], [0.0, 5.43, 18.39], [-6.55, 3.88, 18.4], [-1.65, 5.43, 18.39], [-3.83, 8.54, 18.41], [-4.37, 3.11, 19.76], [-2.18, 6.21, 19.7], [-1.66, 7.76, 19.74], [-3.84, 6.22, 19.75], [0.01, 5.43, 21.09], [-6.54, 3.89, 21.15], [-1.64, 5.42, 21.06], [-3.84, 8.55, 21.15], [-4.39, 3.0, 22.49], [-2.2, 6.41, 22.12], [-1.6, 7.74, 22.38], [-3.75, 6.25, 22.41], [-4.47, 5.27, 7.87], [2.07, 4.05, 7.87], [-5.98, 5.41, 7.69], [0.57, 3.9, 7.69], [-4.36, 7.75, 8.95], [-6.55, 6.23, 8.95], [2.72, 3.11, 8.98], [0.54, 1.55, 8.98], [-4.37, 5.43, 10.36], [2.18, 3.89, 10.36], [-6.02, 5.44, 10.34], [0.53, 3.88, 10.34], [-4.37, 7.76, 11.68], [-6.55, 6.21, 11.68], [2.72, 3.1, 11.68], [0.53, 1.55, 11.68], [-4.37, 5.43, 13.02], [2.18, 3.88, 13.02], [-6.02, 5.43, 13.02], [0.53, 3.88, 13.02], [-4.37, 7.76, 14.37], [-6.55, 6.21, 14.37], [2.72, 3.1, 14.37], [0.53, 1.55, 14.37], [-4.37, 5.43, 15.71], [2.18, 3.88, 15.71], [-6.02, 5.43, 15.71], [0.53, 3.88, 15.71], [-4.37, 7.76, 17.05], [-6.55, 6.21, 17.05], [2.72, 3.1, 17.05], [0.53, 1.55, 17.05], [-4.37, 5.43, 18.4], [2.18, 3.87, 18.39], [-6.02, 5.43, 18.41], [0.53, 3.88, 18.4], [-4.38, 7.77, 19.77], [-6.54, 6.22, 19.74], [2.72, 3.1, 19.72], [0.54, 1.55, 19.76], [-4.38, 5.4, 21.07], [2.16, 3.85, 21.1], [-6.02, 5.42, 21.13], [0.53, 3.88, 21.09], [-4.5, 7.79, 22.49], [-6.58, 6.27, 22.38], [2.7, 3.02, 22.32], [0.52, 1.56, 22.47], [-0.11, 0.61, 7.87], [-2.29, 4.05, 7.87], [2.76, 5.41, 7.69], [-3.79, 3.9, 7.69], [0.0, 3.09, 8.95], [-2.18, 1.57, 8.95], [-1.65, 3.11, 8.98], [0.54, 6.21, 8.98], [-0.0, 0.77, 10.36], [-2.19, 3.89, 10.36], [2.72, 5.44, 10.34], [-3.83, 3.88, 10.34], [-0.0, 3.1, 11.68], [-2.18, 1.55, 11.68], [-1.65, 3.1, 11.68], [0.53, 6.21, 11.68], [-0.0, 0.78, 13.02], [-2.18, 3.88, 13.02], [2.72, 5.43, 13.02], [-3.83, 3.88, 13.02], [-0.0, 3.1, 14.37], [-2.18, 1.55, 14.37], [-1.65, 3.1, 14.37], [0.53, 6.21, 14.37], [-0.0, 0.78, 15.71], [-2.18, 3.88, 15.71], [2.72, 5.43, 15.71], [-3.83, 3.88, 15.71], [-0.0, 3.1, 17.05], [-2.18, 1.55, 17.05], [-1.65, 3.1, 17.05], [0.53, 6.21, 17.05], [0.01, 0.77, 18.4], [-2.19, 3.88, 18.39], [2.73, 5.43, 18.38], [-3.84, 3.89, 18.4], [-0.01, 3.11, 19.75], [-2.19, 1.55, 19.68], [-1.66, 3.1, 19.72], [0.54, 6.21, 19.71], [-0.01, 0.76, 21.07], [-2.18, 3.88, 21.11], [2.73, 5.41, 21.07], [-3.82, 3.9, 21.1], [-0.05, 3.24, 22.48], [-2.34, 1.74, 22.07], [-1.6, 3.04, 22.34], [0.57, 6.22, 22.32], [2.56, 5.1, 42.32], [-3.15, 3.64, 42.73], [0.75, 4.83, 42.35], [-2.6, 3.12, 41.06], [0.08, 5.07, 40.97], [-1.44, 4.94, 41.08], [-1.27, 1.86, 41.29], [0.46, 6.47, 40.52], [0.46, 3.97, 39.96], [-3.33, 4.13, 39.66], [-0.41, 1.19, 39.66], [1.76, 3.44, 38.72], [-1.21, 6.39, 38.58], [-1.73, 1.87, 38.51], [-0.41, 5.45, 37.2], [-2.06, 2.57, 37.2], [-3.63, 2.61, 37.19], [1.1, 4.36, 37.2], [-1.61, 4.01, 37.19], [-1.71, 1.8, 35.93], [-1.08, 6.36, 35.69], [1.76, 3.48, 35.67], [-0.42, 1.15, 34.75], [-3.26, 4.03, 34.74], [0.47, 4.13, 34.49], [-2.59, 3.12, 33.23], [0.12, 4.9, 33.23], [-1.45, 4.94, 33.22], [-1.09, 2.03, 33.23], [0.57, 6.34, 33.22], [0.47, 4.13, 31.97], [-3.27, 4.03, 31.72], [-0.42, 1.15, 31.7], [1.77, 3.48, 30.78], [-1.08, 6.35, 30.77], [-1.71, 1.81, 30.52], [-0.41, 5.45, 29.26], [-2.06, 2.57, 29.26], [-3.63, 2.61, 29.25], [1.1, 4.36, 29.26], [-1.61, 4.01, 29.25], [-1.8, 1.88, 27.93], [-1.13, 6.25, 27.73], [1.86, 3.48, 27.72], [-0.44, 1.38, 26.84], [-3.58, 3.86, 26.72], [0.58, 3.82, 26.42], [-2.92, 2.8, 25.23], [-0.04, 4.54, 25.2], [-1.58, 4.39, 25.44], [-1.46, 1.67, 25.18], [0.21, 6.03, 25.27], [0.37, 3.84, 23.93], [-3.76, 3.64, 23.84], [-0.32, 0.93, 23.97], [-3.99, 5.1, 42.32], [3.4, 3.64, 42.73], [-5.8, 4.83, 42.35], [-4.78, 7.77, 41.06], [-6.47, 5.07, 40.97], [-7.99, 4.94, 41.08], [-3.45, 6.51, 41.29], [-6.08, 6.47, 40.52], [-6.09, 3.97, 39.96], [3.22, 4.13, 39.66], [-2.59, 5.85, 39.66], [-4.79, 3.44, 38.72], [0.98, 1.73, 38.58], [-3.92, 6.53, 38.51], [-6.96, 5.45, 37.2], [-4.24, 7.22, 37.2], [-5.82, 7.27, 37.19], [-5.45, 4.36, 37.2], [-3.8, 8.67, 37.19], [-3.9, 6.46, 35.93], [1.1, 1.7, 35.69], [-4.78, 3.48, 35.67], [-2.6, 5.81, 34.75], [3.28, 4.03, 34.74], [-6.08, 4.13, 34.49], [-4.78, 7.78, 33.23], [-6.43, 4.9, 33.23], [-8.0, 4.94, 33.22], [-3.27, 6.69, 33.23], [-5.98, 6.34, 33.22], [-6.08, 4.13, 31.97], [3.28, 4.03, 31.72], [-2.6, 5.81, 31.7], [-4.78, 3.48, 30.78], [1.1, 1.7, 30.77], [-3.9, 6.46, 30.52], [-6.96, 5.45, 29.26], [-4.24, 7.22, 29.26], [-5.82, 7.27, 29.25], [-5.45, 4.36, 29.26], [-3.8, 8.67, 29.25], [-3.76, 6.51, 28.0], [0.99, 1.78, 27.94], [-5.04, 3.4, 27.69], [-2.56, 5.45, 26.83], [3.47, 4.22, 26.92], [-6.35, 4.09, 26.33], [-4.38, 7.77, 25.75], [-6.39, 5.41, 25.55], [0.88, 1.15, 25.4], [-3.21, 6.4, 25.35], [-5.7, 6.51, 26.31], [-5.85, 5.42, 24.09], [-4.38, 8.44, 24.01], [-3.94, 5.38, 24.01]], "largest_force_eV_per_A": 0.056}, "notes_on_the_results": {"warnings": ["The joined cell has rearranged, moving an atom of Ga in Ga₃PO₇ by 1.4 Å, and another search could end elsewhere.", "Alone, the slab of Ga₃PO₇ has rearranged, moving an atom of Ga by 1.6 Å. Its bare levels are that slab's, and the work is measured against it."]}, "run_times": ["structure search with the learned potential PET-MAD and D3 (254 atoms): 1,502 s on 16 vCPUs (AMD EPYC).", "r²SCAN+rVV10 potentials and edges of a bulk crystal in our DFT code, 2 runs (4 to 11 atoms): 3 to 20 s each on 16 vCPUs (AMD EPYC).", "HSE06 band edges of a bulk crystal in our DFT code, 2 runs (4 to 11 atoms): 4 to 11 s each on 16 vCPUs (AMD EPYC).", "r²SCAN+rVV10 relaxation of a slab in our DFT code, 5 runs (110 to 254 atoms): 117 to 1,046 s each on 16 vCPUs (AMD EPYC, Intel Xeon).", "r²SCAN+rVV10 single point of a slab in our DFT code, 5 runs (110 to 254 atoms): 31 to 260 s each on 16 vCPUs (AMD EPYC, Intel Xeon)."]}